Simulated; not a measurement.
{"formula": "Fr2SiSb2", "space_group": "Ibam", "property": "Bader charges", "method": {"name": "r²SCAN+rVV10, with Bader's analysis of the density", "program": "our DFT code", "known_error": "In our tests on over 100 crystals, our DFT code's and VASP's mean charges of an element differed by 0.01 e in the median, and by about 0.3 e at most, in perchlorates, where our DFT code's match a calculation with all the electrons."}, "notes": ["A Bader charge is not an oxidation state: in a salt it's usually smaller, and in an alloy it also counts how the atoms share the space.", "Our own script averages the atoms' charges, and gives any maximum of the density on a bond between two like atoms of a non-metal or metalloid to those atoms.", "The values leave out spin–orbit coupling.", "The remaining notes are on the crystal's structure and ground state.", "Nearly all the compounds of Fr from which the hull is built are copies of like elements' compounds, so a missing competing phase is likelier than usual.", "Without spin–orbit coupling, a narrow gap in r²SCAN+rVV10 of a compound of Sb, Te, Hg or Tl can be too wide as well as too narrow."], "values": {"mean_charges_e": {"Fr": 0.72, "Si": 0.1, "Sb": -0.77}, "mean_basin_volumes_Å3": {"Fr": 48.4, "Si": 20.4, "Sb": 50.3}}, "structure": {"cell": {"a": 8.031, "b": 15.446, "c": 7.04}, "sites": [["Fr", "8j", 0.1648, 0.3567, 0], ["Si", "4a", 0, 0, 0.25], ["Sb", "8j", 0.1555, 0.0951, 0]], "relaxed_in": "r²SCAN+rVV10", "starting_structure": "a guess, made by putting other elements into another crystal's structure, with its cell estimated from like compounds, by learned potentials and a fit to DFT's volumes"}, "ground_state": {"method": "r²SCAN+rVV10", "program": "our DFT code", "energy_above_hull_meV_per_atom": 39, "magnetic_order": "none"}, "run_times": {"this_property": ["Our DFT code, r²SCAN+rVV10 single point with Bader charges (10 atoms, 96 k-points): 75 s on 4 vCPUs (Intel Xeon)."]}}